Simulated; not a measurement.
{"reaction": "RhH(CO)4 + SiHCl → Rh(SiH2Cl)(CO)4", "what": "Insertion in the gas: SiHCl inserts into the Rh–H bond.", "about": "One reaction of two uncharged molecules in the gas. The first is a precursor for atomic layer or chemical vapour deposition, a fragment of one or the product of its earlier exchanges, and the other a co-reactant, etchant, by-product or radical that it may meet. Such reactions run where doses overlap, and are only analogues of those on a surface. The reaction was listed by rule, so the same pair may react faster in another way, and its molecules may never have been made. Each is taken as a monomer, though some, such as BH3 and many of Al's, dimerise. Formulas show which atoms are joined, and no multiple bonds.", "method": {"program": "PySCF 2.15.1, in Gaussian basis sets with density fitting. Elements beyond Kr have scalar-relativistic core potentials, and lighter ones no relativity.", "search": "The learned potential OrbMol-v2 searched each molecule's shapes, conformers and spins. It sought the path from random guesses with the bonds half made, and by drawing the free molecules together, and followed each saddle down on both sides. Isomers of one complex are taken to interconvert freely.", "structures": "The lowest few forms of each molecule and the lowest path's saddles were relaxed in ωB97X-D3(BJ), in def2-TZVP with def2-SVP on C and H. So were that path's intermediates, and the reactants' complex and the deepest one where the potential binds them by over 34 kJ/mol, in one whole spin. That functional also gave the harmonic vibrations (by finite differences), the dipoles, the Mayer bond orders and the Hirshfeld charges, whose free atoms are spherical, spin-restricted Hartree–Fock ones.", "energies": "Single points on those structures in def2-TZVPD, with no counterpoise correction. ωB97M-V is the main method, and each molecule has the spin that is lowest in it. Open shells are unrestricted, and so is a singlet saddle, pair's complex or molecule with a partly filled d shell, where ωB97X-D3(BJ) finds that lower. Those states were tested for stability only in that functional, from which the others start. The d⁰ molecules of Cr, Ru and Os were tested too, unless a doubt says otherwise, but are taken as open shells only where all four functionals prefer that by 8 kJ/mol or more, since exact exchange favours it. Other singlet molecules are restricted and untested. r²SCAN has no exact exchange, and usually puts barriers too low. Spin–orbit coupling is left out, but for the levels of free O, OH and halogen atoms, which are from separate first-order PBE0 runs in our DFT code.", "CCSD(T)": "On restricted Hartree–Fock orbitals with a frozen core, in def2-TZVPP, plus MP2's change on going to def2-QZVPP. It isn't extrapolated to a complete basis. Transition metals' outer s and p shells, and the d shells of Ga to Br and In to I, are correlated in these valence bases with no counterpoise correction, which overbinds their saddles and complexes (by up to 26 kJ/mol, or 39%, in a few tests in MP2).", "thermal_terms": "Ideal gases at 1 bar, of rigid rotors with unscaled harmonic vibrations, each in one conformer. The entropy of modes under about 100 cm⁻¹ is damped by Grimme's formula. All the methods share these terms.", "rates": "Transition-state theory from the free reactants over each saddle, with Eckart's tunnelling. That is in series with their meeting, as hard spheres 5 Å across, and with the products' parting, by detailed balance with such a meeting (or for a single product, with its falling apart at kT/h). They're forward rates, in the limit of high pressure, with any complex in a steady state. An error of 10 kJ/mol changes one eightfold at 300 °C. The shared entropies' error can be tenfold too, and isn't in the spread."}, "known_errors": ["Against measurements on small molecules, ωB97M-V missed three of our five marks. Its reaction enthalpies are off by 7 kJ/mol on average (8%) in 27 cases with no transition metal, which passed, and by 20 (24%) in 14 with one, which missed. Its 16 rates of abstraction are off threefold on average, which passed. Its 12 other rates are off twentyfold, and their changes between like cases by 106%, which missed. The worst are its only two of transition metals: Ti(NMe2)4 with NH3 is ten million times too slow, for no known reason, and Fe(CO)4 with H2, which changes spin, 20,000 times too fast. Its 20 activation energies are off by 7 kJ/mol (42%), which missed. In that order CCSD(T), which lacks that Ti case, is off by 6%, 16%, elevenfold, eightfold and 21%. Four more cases have no calculated rate. Nearly all the rates are of silanes and germanes, and none is of Mo, W, Ru, Rh or Ir, nor of an exchange between centres, a silylation, an addition to an oxo or a transfer of O.", "In 47 random cases with a rate, most of them small, a separate search from other random starts gave one over ten times higher in 1 (2%), by 300,000 times, and over ten times lower in 2.", "DFT refines only the potential's lowest saddle for a stage, unless that fails. "], "molecules": {"RhH(CO)4": {"spin": "singlet", "reacting_bonds": ["Rh–H 1.58 Å, order 0.78"], "charges_e": ["Rh +0.16"], "dipole_D": 0.74, "symmetry_number": 3}, "SiHCl": {"spin": "singlet", "dipole_D": 1.05, "symmetry_number": 1}, "Rh(SiH2Cl)(CO)4": {"spin": "singlet", "reacting_bonds": ["Rh–Si 2.37 Å, order 0.81", "Si–H 1.48 Å, order 0.94"], "charges_e": ["Rh +0.14", "Si +0.17"], "dipole_D": 2.41, "symmetry_number": 1}}, "the_parted_bond_in_the_product": "Rh–H 3.24 Å, order 0.00", "reaction_enthalpy_at_298_K_kJ_mol": {"ωB97M-V": -229.3, "PW6B95-D3(BJ)": -236.7, "PBE0-D3(BJ)": -249.1, "r²SCAN-D4": -253.1, "CCSD(T)": -238.6, "range": "23.8 kJ/mol, 10% of their mean size", "signs": "agree"}, "of_which_zero_point_kJ_mol": 11.5, "reaction_entropy_at_298_K_J_mol_K": -170.7, "ωB97M-V_reaction_free_energy_at_1_bar_kJ_mol": {"100 °C": -164.8, "200 °C": -146.8, "300 °C": -128.7, "400 °C": -110.8}, "paths": [{"whole_spin": "singlet", "tries": 192, "path": "The lowest found. A lower one may exist.", "stages": [{"saddle_between": "the reactants' complex and the product, by descents in DFT", "imaginary_mode_cm-1": "725i", "enthalpy_over_the_free_reactants_at_298_K_kJ_mol": {"ωB97M-V": 1.8, "PW6B95-D3(BJ)": -31.0, "PBE0-D3(BJ)": -41.2, "r²SCAN-D4": -53.5, "CCSD(T)": -18.1, "range": "55.3 kJ/mol, 190% of their mean size", "signs": "too near zero to tell"}, "of_which_zero_point_kJ_mol": 1.6, "entropy_at_298_K_J_mol_K": -160.0, "parting": ["Rh–H 1.96 Å, order 0.29"], "forming": ["Rh–Si 2.70 Å, order 0.53", "Si–H 1.56 Å, order 0.64"], "other_bonds_between_the_two": ["C–Si 2.97 Å, order 0.18"], "charge_on_the_first_reactants_atoms_e": 0.14, "structure_Å": "Rh 0.00 0.00 0.00; C -0.29 1.45 1.31; O -0.45 2.27 2.09; C 1.91 -0.03 0.23; O 3.03 0.14 0.37; C 0.13 0.44 -1.95; O 0.21 0.62 -3.06; C -1.89 -0.50 -0.08; O -3.00 -0.74 -0.15; H -0.12 -1.72 0.93; Si 0.56 -2.64 -0.13; H 1.99 -2.36 -0.44; Cl -0.43 -2.99 -1.93"}], "lowest_complexes_found": [{"what": "the reactants' complex", "enthalpy_over_the_free_reactants_at_298_K_kJ_mol": {"ωB97M-V": -35.8, "PW6B95-D3(BJ)": -40.1, "PBE0-D3(BJ)": -43.2, "r²SCAN-D4": -39.2, "range": "7.4 kJ/mol, 19% of their mean size", "signs": "agree"}, "entropy_at_298_K_J_mol_K": -156.2, "parting": ["Rh–H 1.57 Å, order 0.81"], "forming": ["Rh–Si 2.78 Å, order 0.37", "Si–H 3.08 Å, order 0.00"], "charge_on_the_first_reactants_atoms_e": 0.36}]}], "rates": {"°C": [100, 200, 300, 400], "log10_rate_constant_cm3_per_molecule_and_s": {"ωB97M-V": [-15.1, -14.9, -14.8, -14.6], "PW6B95-D3(BJ)": [-10.6, -11.3, -11.8, -12.1], "PBE0-D3(BJ)": [-9.6, -10.3, -10.9, -11.3], "r²SCAN-D4": [-9.5, -9.5, -9.9, -10.4], "CCSD(T)": [-12.3, -12.7, -13.0, -13.1], "range": [5.6, 5.4, 4.9, 4.2]}, "ωB97M-V_log10_chance_per_collision": [-5.6, -5.4, -5.4, -5.3], "ωB97M-V_limited_at_300_°C_by": "a saddle", "ωB97M-V_tunnelling_factor_at_the_highest_saddle": [1.1, 1.1, 1.0, 1.0]}, "doubts": ["A single product has to lose its energy in collisions, so at a reactor's low pressure the rate can be far lower, or the product may fall apart in another way."], "run_times": ["search over shapes, conformers and spins, with the learned potential OrbMol-v2, 3 runs (3 to 13 atoms): 14 to 99 s each on 4 vCPUs (AMD EPYC, Intel Xeon).", "ωB97X-D3(BJ) relaxations and vibrations, and single points in four functionals, in PySCF (10 atoms): 770 s on 8 vCPUs (AMD EPYC).", "ωB97X-D3(BJ) relaxations and vibrations, and single points in four functionals, in PySCF (3 atoms): 33 s on 4 vCPUs (AMD EPYC).", "ωB97X-D3(BJ) relaxations and vibrations, and single points in four functionals, in PySCF (13 atoms): 1,921 s on 16 vCPUs (AMD EPYC).", "search for a reaction's path, with the learned potential OrbMol-v2, 2 runs (13 atoms): 335 to 407 s each on 16 vCPUs (AMD EPYC).", "ωB97X-D3(BJ) saddle search and vibrations, and single points in four functionals, in PySCF (13 atoms): 2,906 s on 16 vCPUs (Intel Xeon).", "ωB97X-D3(BJ) relaxation of a complex, its vibrations, and single points in four functionals, in PySCF (13 atoms): 2,726 s on 16 vCPUs (AMD EPYC).", "CCSD(T) in a triple-zeta basis, and MP2 in that and a quadruple-zeta one, in PySCF, 2 runs (13 atoms): 4,343 to 8,253 s each on 32 vCPUs (AMD EPYC).", "CCSD(T) in a triple-zeta basis, and MP2 in that and a quadruple-zeta one, in PySCF (10 atoms): 1,965 s on 16 vCPUs (AMD EPYC).", "CCSD(T) in a triple-zeta basis, and MP2 in that and a quadruple-zeta one, in PySCF (3 atoms): 40 s on 4 vCPUs (AMD EPYC)."]}